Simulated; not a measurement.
{"material": "Pm-3m TiRu(111) on P-3m1 Ag₂BaS₂(0001)", "family": "metals on semiconductors and insulators", "design": {"substrate": "Ag2BaS2", "film": "TiRu", "fit": 1}, "method": "One abrupt interface between two stoichiometric slabs in vacuum, at 0 K, with the film strained to the substrate. Indices are on the axes of each space group's standard setting. Each crystal was relaxed beforehand in r²SCAN+rVV10 in VASP. The learned potential PET-MAD ranked its faces and endings, and with D3 chose the arrangement, and but for magnetic metals and some other magnets set the film's thinning and inner displacements and each slab's far face, which DFT holds as they are. r²SCAN+rVV10 in our DFT code (PAW, 480 eV, dipole correction) relaxed up to 6 Å on each side of the interface, and the same atoms of each slab alone, for up to three pairs of endings. The values are those of the pair with the highest work of separation less the cost of its two cuts, which is the potential's less what the bare slabs gain in DFT. Band edges are those of the unstrained bulk crystals in HSE06, plus any spin–orbit shift from r²SCAN in VASP, lined up by the atoms' potentials in each slab's middle, and followed to the interface along any field there.", "check_against_measurements": {"summary": "The barriers were compared with published measurements on 249 pairs, whatever face was measured and with a pair's two barriers related by its measured gap, and were 0.45 eV off for electrons and 0.53 for holes (root mean square), with the largest misses on wide gaps. Their differences between two substrates under one metal beat predicting none, though for electrons only narrowly without the gaps of over 5 eV, but those between two metals on one substrate didn't: they were 0.44 eV off against 0.38, though 70% of those measured at 0.2 eV or more had the right sign. The works were compared with those of 62 pairs, mostly from liquid drops on ceramics or glass and then raised by 28% (the median by which the solid metals' calculated surface energies exceed their liquids' measured surface tensions), and were 0.76 J/m² too high on average, most of all on nitrides, SiC and diamond, and their differences were worse than predicting none (1.04 against 0.54 J/m²). The dipole is unchecked. Where two metals' barriers were calculated to differ by 0.65 eV or more, the measured difference was typically a third of that, so a ranking of metals is the calculation's, and may not hold in real contacts. The 25 electron barriers that were calculated at 0.6 eV or less, with 1.5 eV or more for holes, were 0.5 eV too low on average. About a fifth of the library was added after this comparison: most of its magnets, ordered alloys and semimetals, every crystal of over 24 atoms, and those with Pr, Nd or a noble gas. Eleven electron barriers with those metals, seven of them Cr's, were then 0.77 eV off, or 0.43 without Cr on BN, which was 2.2 eV too low. Three more were stopped unfinished.", "properties": {"electron barrier": {"bar": "missed, with an error in a change of substrate of 0.63 eV, against a bar of 0.40 and 1.31 for predicting no change", "least_change_taken_as_resolved": "0.65 eV"}, "hole barrier": {"bar": "missed, with an error in a change of substrate of 0.80 eV, against a bar of 0.40 and 1.71 for predicting no change", "least_change_taken_as_resolved": "0.8 eV"}}, "failed": {"a barrier's change between two metals on one substrate": "an error of 0.44 eV, against a bar of 0.40 and 0.38 for predicting no change", "work of separation": "an error in a change of 1.04 J/m², against a bar of 0.45 and 0.54 for predicting no change"}}, "known_limit": "Against measurements of liquid metals on crystals with a gap, this method's works of separation did worse than predicting no change. They are those of ideal, clean faces, and can be many times the measured ones, above all on diamond, SiC and nitrides.", "warnings": ["Nothing tests how far the two crystals would react in time, or whether this interface could be grown. Other faces, endings or oxygen contents can give very different values."], "caution": "Some of these results are doubtful; see the notes after them.", "substrate": {"formula": "Ag2BaS2", "space_group": "P-3m1", "lattice_lengths_A": [4.353, 4.353, 7.203], "face": "(0001)", "cells_in_the_ending": 1, "outer_planes_before_relaxing": "Ag, S at 0.9 Å, Ba at 2.7 Å", "on_the_relaxed_bare_face": "each element's outermost atom lies at a depth of 0.0 Å for Ag, 0.5 Å for S and 2.4 Å for Ba", "hse06_gap_eV": 1.99, "r2scan_rvv10_gap_without_spin_orbit_coupling_eV": 1.36, "spin_orbit_coupling_included": true, "bare_ionisation_energy_eV": 5.6, "bare_electron_affinity_eV": 3.61}, "film": {"formula": "TiRu", "space_group": "Pm-3m", "lattice_lengths_A": [3.064, 3.064, 3.064], "face": "(111)", "cells_in_the_ending": 1, "outer_planes_before_relaxing": "Ti, Ru at 0.9 Å, Ti at 1.8 Å, Ru at 2.7 Å", "on_the_relaxed_bare_face": "each element's outermost atom lies at a depth of 0.0 Å for Ti and 0.8 Å for Ru", "note": "The lattice lengths are the unstrained crystal's, and the bare levels the strained film's.", "bare_work_function_eV": 3.51}, "fit": "1 cell of TiRu(111) on 1 of Ag₂BaS₂(0001), with [01-1] along [11-20], in 16.4 Å² and 34 atoms; the film is strained by +0.5% and +0.5% in the plane and −0.3% along its normal", "values": {"electron_barrier_eV": 0.04, "hole_barrier_eV": 1.95, "work_of_separation_J_per_m2": 2.68, "shortest_distance_across_A": 2.42, "interface_dipole_eV": -0.15}, "standard_errors": {"work_of_separation_J_per_m2": 0.02, "electron_barrier_eV": 0.23, "hole_barrier_eV": 0.23, "interface_dipole_eV": 0.32}, "definitions": {"electron_barrier_eV": "The substrate's conduction edge less the Fermi level.", "hole_barrier_eV": "The Fermi level less the substrate's valence edge.", "work_of_separation_J_per_m2": "The energy to part the interface into two relaxed slabs, with the film still strained.", "shortest_distance_across_A": "The shortest distance between an atom of the substrate and one of the film.", "interface_dipole_eV": "How far joining raises the film's levels against the substrate's, from where a common vacuum level puts them.", "standard_errors": "Rough allowances for tied endings, a field in a slab, charge in r²SCAN's bands or a semimetal's gap on the k-mesh. They aren't statistical, and leave out the method's own error."}, "search": ["the learned potential PET-MAD, with D3's dispersion, relaxed 32 placings of 2 pairs of endings, and has a work of separation of 2.68 J/m² for this one", "Ag₂BaS₂ ends, before relaxing and in one cell of its face, in Ag, S at 0.9 Å, Ba at 2.7 Å", "TiRu ends, before relaxing and in one cell of its face, in Ti, Ru at 0.9 Å, Ti at 1.8 Å, Ru at 2.7 Å"], "other_endings": ["in the same DFT with TiRu ending in Ru, Ti at 0.9 Å, Ru at 1.8 Å, Ti at 2.7 Å, which ranks 0.03 J/m² behind: electron barrier 0.28 eV, hole barrier 1.71 eV, dipole +0.35 eV and work of separation 2.65 J/m², with a bare work function of 4.25 eV for TiRu and Ru–S nearest across (its joined cell's furthest atom, of Ag, moved 0.25 Å)", "another pair of endings ties with the first, in this ranking or in the potential's alone, so its values could have come first"], "bonding": "shortest distance across 2.42 Å (Ti–S, the film's atom first); contacts within 1.17 times their covalent radii and 0.7 Å of both atoms' shortest: Ti–S 6.1 per nm² at 2.42 Å, Ti–Ag 24.4 per nm² at 2.79–2.87 Å, Ru–Ag 18.3 per nm² at 3.24–3.27 Å", "structure": {"cell_A": [[4.353, 0.0, 0.0], [-2.176, 3.769, 0.0], [0.0, 0.0, 53.76]], "symbols": "Ag S Ba S Ag Ag S Ba S Ag Ag S Ba S Ag Ag S Ba S Ag Ru Ti Ru Ti Ru Ti Ru Ti Ru Ti Ru Ti Ru Ti", "substrate_atoms": 20, "positions_from_the_learned_potential_A": [[2.18, 1.26, 7.2], [0.0, 2.51, 7.68], [0.0, 0.0, 9.61], [2.18, 1.26, 11.45], [0.0, 2.51, 12.33], [2.18, 1.26, 14.11], [0.0, 2.51, 14.98], [0.0, 0.0, 16.82], [2.18, 1.26, 18.67], [0.0, 2.51, 19.54], [2.18, 1.26, 21.32], [0.0, 2.51, 22.18], [0.0, 0.0, 24.03], [2.18, 1.26, 25.87], [0.0, 2.51, 26.74], [2.18, 1.26, 28.52], [0.0, 2.51, 29.41], [2.18, 3.77, 31.22], [2.17, 1.26, 33.04], [-0.01, 2.51, 34.25], [4.35, 0.0, 46.56], [2.17, 1.26, 45.94], [-0.01, 2.52, 45.0], [4.35, 0.0, 44.23], [2.17, 1.26, 43.3], [-0.01, 2.52, 42.44], [4.35, 0.0, 41.54], [2.17, 1.26, 40.66], [-0.01, 2.52, 39.77], [4.35, 0.0, 38.9], [2.17, 1.26, 38.02], [-0.01, 2.51, 37.15], [4.34, 0.0, 36.32], [2.17, 1.25, 35.48]], "relaxed_positions_A": [[2.18, 1.26, 7.2], [0.0, 2.51, 7.68], [0.0, 0.0, 9.61], [2.18, 1.26, 11.45], [0.0, 2.51, 12.33], [2.18, 1.26, 14.11], [0.0, 2.51, 14.98], [0.0, 0.0, 16.82], [2.18, 1.26, 18.67], [0.0, 2.51, 19.54], [2.18, 1.26, 21.32], [0.0, 2.51, 22.18], [0.0, 0.0, 24.03], [2.18, 1.26, 25.87], [0.0, 2.51, 26.74], [2.18, 1.26, 28.52], [0.01, 2.51, 29.39], [2.19, 3.76, 31.24], [2.19, 1.25, 33.04], [0.0, 2.51, 34.23], [4.32, 0.02, 46.52], [2.15, 1.27, 45.9], [-0.03, 2.53, 44.97], [4.32, 0.01, 44.2], [2.15, 1.27, 43.26], [-0.03, 2.53, 42.41], [4.32, 0.02, 41.5], [2.14, 1.27, 40.62], [-0.03, 2.53, 39.76], [4.32, 0.01, 38.87], [2.16, 1.27, 38.0], [-0.02, 2.52, 37.1], [4.33, 0.01, 36.3], [2.18, 1.25, 35.45]], "largest_force_eV_per_A": 0.023}, "notes_on_the_results": {"warnings": ["The Fermi level has reached r²SCAN's own conduction band, whose carriers hold it back, so the barriers are less sure. The edges are read just behind the relaxed atoms."]}, "run_times": ["structure search with the learned potential PET-MAD and D3 (34 atoms): 90 s on 16 vCPUs (AMD EPYC).", "r²SCAN+rVV10 potentials and edges of a bulk crystal in our DFT code (5 atoms): 6 s on 16 vCPUs (AMD EPYC).", "HSE06 band edges of a bulk crystal in our DFT code (5 atoms): 7 s on 16 vCPUs (AMD EPYC).", "r²SCAN+rVV10 relaxation of a slab in our DFT code, 5 runs (14 to 34 atoms): 17 to 361 s each on 16 vCPUs (Intel Xeon).", "r²SCAN+rVV10 single point of a slab in our DFT code, 5 runs (14 to 34 atoms): 25 to 162 s each on 16 vCPUs (AMD EPYC, Intel Xeon)."]}